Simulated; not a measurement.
{"series": "Nb clusters on bare AlN(10-10)", "what_changes": "the number of atoms", "about": "These values are gathered from the members' own records, and the series may have further members that aren't given here. A pair of members is compared in the methods that have both. The methods disagree on it if two put it in opposite orders, each by more than any stated margin, and it's otherwise too close to tell if one is within that margin. Signs are counted likewise. A percentage is null where the mean size is within the margin. Agreement between methods doesn't show that they're right.", "quantities": [{"quantity": "binding of the last atom, against a lone adatom, in eV", "methods_and_checks": ["Slab DFT in our DFT code, on the lowest flat and heaped clusters that a search with learned potentials and DFT found. Each semilocal method relaxed those, and any hybrid's or VASP's values are single points. A positive binding is a gain. One that breaks or much stretches a bond of the slab counts as reacted, and is used only where no other was found, or where most clusters react. A cluster is heaped if an atom sits on top of others, or stands over 1.2 Å above one and clearly further from the slab, so an upright one counts. Any other is called flat, and can be tilted, puckered or even three-dimensional. Either may be a saddle. This method missed our own marks against measurements. In r²SCAN+rVV10, dimers' binding on metals had a median error of 47% (0.09 eV; always guessing the measured median gives 34%), too strong in 6 of 14, with the right sign in 10 of 11 changes over 0.1 eV. Lone atoms' binding, nearly all on metals, had a median error of 26% (0.53 eV; always guessing the measured median gives 15%), too strong in 21 of 26, with the right sign in 48 of 62 changes over 0.1 eV. Whether the flat cluster of six is the lower gave the observed wetting in 50 of 59 pairs, and wrongly said 'wets' in 9 and 'does not wet' in 0, while guessing that metals alone are wetted gets 50. No nitride, silica or passivated face was among these. The search can miss a form's lowest cluster, and the slab, its mesh or a sheet's cell can be too small. A search of twice the effort from another seed, on 25 random pairs whose surface mostly stays intact, ended over 0.1 eV lower for 8 of 129 structures and as much higher for 1 (by at most 1.2 eV, or 11% of that one's binding against free atoms). It found 6 forms that the first hadn't, and missed 3. With a denser mesh (and a metal one layer thicker) or a wider sheet, the binding per atom of 12 clusters of four against free atoms moved by at most 0.09 eV (2%). Heaped less flat moved by at most 0.11 eV (10% of its mean size), but for one case whose new search missed the lowest heap, by 2.0 eV."], "members": [{"member": "2 atoms", "note": "In PBEsol and rev-vdW-DF2 its lone adatom is another, from a wider search. Its own record lists doubts.", "r²SCAN+rVV10": 1.21, "PBEsol": 1.42, "rev-vdW-DF2": 1.39, "HSE06+D3(BJ)": 1.26}, {"member": "3 atoms", "note": "Its flat form's atoms differ in height by 1.0 Å, so that form isn't a level layer. In PBEsol and rev-vdW-DF2 its lone adatom is another, from a wider search. Its own record lists doubts.", "r²SCAN+rVV10": 2.29, "PBEsol": 2.71, "rev-vdW-DF2": 2.48}, {"member": "4 atoms", "note": "Its flat form's atoms differ in height by 1.0 Å, so that form isn't a level layer. In PBEsol and rev-vdW-DF2 its lone adatom is another, from a wider search. Its own record lists doubts.", "r²SCAN+rVV10": 1.79, "PBEsol": 1.9, "rev-vdW-DF2": 1.87}], "agreement": {"margin": 0.05, "all methods": {"on_each_member's_sign": {"agree": 3, "disagree": 0}, "on_each_pair's_order": {"agree": 3, "disagree": 0}}, "PBEsol against r²SCAN+rVV10": {"on_each_member's_sign": {"agree": 3, "disagree": 0}, "on_each_pair's_order": {"agree": 3, "disagree": 0}, "mean_difference": 0.247, "mean_absolute_difference_as_percent_of_the_mean_size": 14.0, "mean_absolute_difference_in_changes_between_members_as_percent_of_their_mean_size": 28.7}, "rev-vdW-DF2 against r²SCAN+rVV10": {"on_each_member's_sign": {"agree": 3, "disagree": 0}, "on_each_pair's_order": {"agree": 3, "disagree": 0}, "mean_difference": 0.15, "mean_absolute_difference_as_percent_of_the_mean_size": 8.5, "mean_absolute_difference_in_changes_between_members_as_percent_of_their_mean_size": 10.2}}}, {"quantity": "energy per atom over the bulk metal, in eV", "methods_and_checks": ["Slab DFT in our DFT code, on the lowest flat and heaped clusters that a search with learned potentials and DFT found. Each semilocal method relaxed those, and any hybrid's or VASP's values are single points. A positive binding is a gain. One that breaks or much stretches a bond of the slab counts as reacted, and is used only where no other was found, or where most clusters react. A cluster is heaped if an atom sits on top of others, or stands over 1.2 Å above one and clearly further from the slab, so an upright one counts. Any other is called flat, and can be tilted, puckered or even three-dimensional. Either may be a saddle. This method missed our own marks against measurements. In r²SCAN+rVV10, dimers' binding on metals had a median error of 47% (0.09 eV; always guessing the measured median gives 34%), too strong in 6 of 14, with the right sign in 10 of 11 changes over 0.1 eV. Lone atoms' binding, nearly all on metals, had a median error of 26% (0.53 eV; always guessing the measured median gives 15%), too strong in 21 of 26, with the right sign in 48 of 62 changes over 0.1 eV. Whether the flat cluster of six is the lower gave the observed wetting in 50 of 59 pairs, and wrongly said 'wets' in 9 and 'does not wet' in 0, while guessing that metals alone are wetted gets 50. No nitride, silica or passivated face was among these. The search can miss a form's lowest cluster, and the slab, its mesh or a sheet's cell can be too small. A search of twice the effort from another seed, on 25 random pairs whose surface mostly stays intact, ended over 0.1 eV lower for 8 of 129 structures and as much higher for 1 (by at most 1.2 eV, or 11% of that one's binding against free atoms). It found 6 forms that the first hadn't, and missed 3. With a denser mesh (and a metal one layer thicker) or a wider sheet, the binding per atom of 12 clusters of four against free atoms moved by at most 0.09 eV (2%). Heaped less flat moved by at most 0.11 eV (10% of its mean size), but for one case whose new search missed the lowest heap, by 2.0 eV."], "members": [{"member": "2 atoms", "note": "In PBEsol and rev-vdW-DF2 its lone adatom is another, from a wider search. Its own record lists doubts.", "r²SCAN+rVV10": 2.42, "PBEsol": 2.61, "rev-vdW-DF2": 2.47}, {"member": "3 atoms", "note": "Its flat form's atoms differ in height by 1.0 Å, so that form isn't a level layer. In PBEsol and rev-vdW-DF2 its lone adatom is another, from a wider search. Its own record lists doubts.", "r²SCAN+rVV10": 1.86, "PBEsol": 1.94, "rev-vdW-DF2": 1.88}, {"member": "4 atoms", "note": "Its flat form's atoms differ in height by 1.0 Å, so that form isn't a level layer. In PBEsol and rev-vdW-DF2 its lone adatom is another, from a wider search. Its own record lists doubts.", "r²SCAN+rVV10": 1.71, "PBEsol": 1.81, "rev-vdW-DF2": 1.73}], "agreement": {"margin": 0.04, "all methods": {"on_each_member's_sign": {"agree": 3, "disagree": 0}, "on_each_pair's_order": {"agree": 3, "disagree": 0}}, "PBEsol against r²SCAN+rVV10": {"on_each_member's_sign": {"agree": 3, "disagree": 0}, "on_each_pair's_order": {"agree": 3, "disagree": 0}, "mean_difference": 0.123, "mean_absolute_difference_as_percent_of_the_mean_size": 6.2, "mean_absolute_difference_in_changes_between_members_as_percent_of_their_mean_size": 15.5}, "rev-vdW-DF2 against r²SCAN+rVV10": {"on_each_member's_sign": {"agree": 3, "disagree": 0}, "on_each_pair's_order": {"agree": 3, "disagree": 0}, "mean_difference": 0.03, "mean_absolute_difference_as_percent_of_the_mean_size": 1.5, "mean_absolute_difference_in_changes_between_members_as_percent_of_their_mean_size": 4.2}}}, {"quantity": "heaped less flat, for the whole cluster (positive if flat is lower), in eV", "methods_and_checks": ["Slab DFT in our DFT code, on the lowest flat and heaped clusters that a search with learned potentials and DFT found. Each semilocal method relaxed those, and any hybrid's or VASP's values are single points. A positive binding is a gain. One that breaks or much stretches a bond of the slab counts as reacted, and is used only where no other was found, or where most clusters react. A cluster is heaped if an atom sits on top of others, or stands over 1.2 Å above one and clearly further from the slab, so an upright one counts. Any other is called flat, and can be tilted, puckered or even three-dimensional. Either may be a saddle. This method missed our own marks against measurements. In r²SCAN+rVV10, dimers' binding on metals had a median error of 47% (0.09 eV; always guessing the measured median gives 34%), too strong in 6 of 14, with the right sign in 10 of 11 changes over 0.1 eV. Lone atoms' binding, nearly all on metals, had a median error of 26% (0.53 eV; always guessing the measured median gives 15%), too strong in 21 of 26, with the right sign in 48 of 62 changes over 0.1 eV. Whether the flat cluster of six is the lower gave the observed wetting in 50 of 59 pairs, and wrongly said 'wets' in 9 and 'does not wet' in 0, while guessing that metals alone are wetted gets 50. No nitride, silica or passivated face was among these. The search can miss a form's lowest cluster, and the slab, its mesh or a sheet's cell can be too small. A search of twice the effort from another seed, on 25 random pairs whose surface mostly stays intact, ended over 0.1 eV lower for 8 of 129 structures and as much higher for 1 (by at most 1.2 eV, or 11% of that one's binding against free atoms). It found 6 forms that the first hadn't, and missed 3. With a denser mesh (and a metal one layer thicker) or a wider sheet, the binding per atom of 12 clusters of four against free atoms moved by at most 0.09 eV (2%). Heaped less flat moved by at most 0.11 eV (10% of its mean size), but for one case whose new search missed the lowest heap, by 2.0 eV."], "members": [{"member": "3 atoms", "note": "Its flat form's atoms differ in height by 1.0 Å, so that form isn't a level layer. In PBEsol and rev-vdW-DF2 its lone adatom is another, from a wider search. Its own record lists doubts.", "r²SCAN+rVV10": 1.67, "PBEsol": 1.64, "rev-vdW-DF2": 1.48}, {"member": "4 atoms", "note": "Its flat form's atoms differ in height by 1.0 Å, so that form isn't a level layer. In PBEsol and rev-vdW-DF2 its lone adatom is another, from a wider search. Its own record lists doubts.", "r²SCAN+rVV10": 1.16, "PBEsol": 1.05, "rev-vdW-DF2": 0.88, "HSE06+D3(BJ)": 1.3}], "agreement": {"margin": 0.05, "all methods": {"on_each_member's_sign": {"agree": 2, "disagree": 0}, "on_each_pair's_order": {"agree": 1, "disagree": 0}}, "PBEsol against r²SCAN+rVV10": {"on_each_member's_sign": {"agree": 2, "disagree": 0}, "on_each_pair's_order": {"agree": 1, "disagree": 0}, "mean_difference": -0.07, "mean_absolute_difference_as_percent_of_the_mean_size": 4.9, "mean_absolute_difference_in_changes_between_members_as_percent_of_their_mean_size": 15.7}, "rev-vdW-DF2 against r²SCAN+rVV10": {"on_each_member's_sign": {"agree": 2, "disagree": 0}, "on_each_pair's_order": {"agree": 1, "disagree": 0}, "mean_difference": -0.235, "mean_absolute_difference_as_percent_of_the_mean_size": 16.6, "mean_absolute_difference_in_changes_between_members_as_percent_of_their_mean_size": 17.6}}}]}